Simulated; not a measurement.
{"formula": "V3MoS6", "space_group": "P6_322", "property": "magnetic ground state among collinear orders", "method": {"name": "r²SCAN", "program": "dft", "known_error": "On metals of V to Ni other than oxides and halides in our tests, it told rightly whether a magnet has a net moment or is an antiferromagnet in 82 of 96, made strong magnets' net moments 14% too large on average, and gave moments to 13 of 22 that have no magnetic order. Its competing phases and elements may have used any of our builds. Put on one zero, their energies agreed within 0.13 meV per atom in nine of ten, but about one magnetic run in fifty ended in another state."}, "notes": ["The moments are spins alone, and a site's is that within a sphere whose radius is about 0.4 of its atom's shortest bond.", "A label such as V1 counts that element's sites, in the structure's order.", "Plain r²SCAN's moments in the antiferromagnetic metals that we tested were about right where the measured ones are large, but 1 to 2 μB too high where those are about 2 μB or less. Plain r²SCAN also gives moments, small or large, to many metals that have no magnetic order."], "caution": "Some of these results are doubtful; see the notes after them.", "structure": {"cell": {"a": 5.575, "c": 12.04}, "sites": [["Mo", "2c", "1/3", "2/3", 0.25], ["V", "2a", 0, 0, 0], ["V", "4f", "1/3", "2/3", 0.5017], ["S", "12i", 0.0014, 0.334, 0.1212]], "relaxed_in": "r²SCAN", "starting_structure": "a guess, made by putting other elements into a known structure and scaling its cell"}, "values": {"magnetic_order": "antiferromagnetic", "kind_of_order_is_decided_in_this_method": true, "net_moment_μB_per_formula_unit": 0.0, "site_moments_μB": {"Mo": [0.62, -0.62], "V1": [0.69, -0.69], "V2": [0.43, -0.43]}, "list_of_orders": [{"order": "the ground state's order (spins opposed in all of the Mo–V2 pairs at 3.03 Å, 2/3 of the V1–V2 pairs at 3.22 Å, 1/3 of the Mo–V2 pairs at 4.38 Å and 1/3 of the Mo–V1 pairs at 4.40 Å)", "energy_meV_per_magnetic_atom": -11.9}, {"order": "spins opposed in none of the Mo–V2 pairs at 3.03 Å, 2/3 of the V1–V2 pairs at 3.22 Å, 2/3 of the Mo–V2 pairs at 4.38 Å and 2/3 of the Mo–V1 pairs at 4.40 Å (0.4 μB on V)", "energy_meV_per_magnetic_atom": -10.4}, {"order": "spins opposed in half of the Mo–V2 pairs at 3.03 Å, 2/3 of the V1–V2 pairs at 3.22 Å, half of the Mo–V2 pairs at 4.38 Å and half of the Mo–V1 pairs at 4.40 Å", "energy_meV_per_magnetic_atom": -6.8}, {"order": "spins opposed in all of the Mo–V2 pairs at 3.03 Å, all of the V1–V2 pairs at 3.22 Å, all of the Mo–V2 pairs at 4.38 Å and none of the Mo–V1 pairs at 4.40 Å", "energy_meV_per_magnetic_atom": 0}]}, "ground_state": {"method": "r²SCAN", "program": "dft", "energy_above_hull_meV_per_atom": 183}, "notes_on_the_results": {"notes": ["By their coarse meshes of k-points, the list's energies can be several meV off.", "Spins are opposed in all of the Mo–V2 pairs at 3.03 Å and in 2/3 of the V1–V2 pairs at 3.22 Å.", "This is the lowest state found from 49 collinear starts. The list's distances and energies, per Mo or V atom, are from rougher runs with fewer k-points, on the structure relaxed from parallel spins. With the two compared states relaxed and with the full k-points, this state lies 13.0 meV per Mo or V atom below the state that parallel spins led to. Some spins of a parallel start turned over by themselves, so there is no relaxed parallel state to compare with. The list leaves out further states, from −0.3 up.", "The ground state's bands, in r²SCAN, touch or overlap only slightly, and that functional can close a real gap."]}}